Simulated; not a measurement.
{"film": "amorphous In₂O₃", "defect": "one H in an oxygen vacancy", "series": "Single H atoms in oxygen vacancies in amorphous In₂O₃, from site to site", "method": "Plane-wave PAW DFT in our DFT code, at the one k-point (¼, ¼, ¼) and at the film's own fixed lattice. r²SCAN found the structures, with the middle of a smooth cutoff at 330 eV in the searches and then at 540 eV. HSE06, DD-PBE0 and HISS are single points at those structures, at 510 eV. DD-PBE0 has 1/ε∞ = 0.243 of exact exchange, by the film's calculated ε∞, and HISS is a double range-separated hybrid. An even number of electrons was relaxed without spin, and then tested for a lower magnetic state in r²SCAN, but in the hybrids only at saddles with a narrow gap. \"HSE06, relaxed\" is no single point, but has each structure converged again in HSE06. At each charge DFT relaxed starting structures about the site, and for a full shell that stayed there a learned potential proposed more. The lowest form at the site was taken, which needn't be the lowest in the cell. Where hops were searched, it then settled, step by step, into any lower minimum that it reaches with its electrons kept, either over less than 0.2 eV or, if that minimum is no hop away, by a way no higher than its lowest hop. Values are for the settled form unless they say otherwise. Only forms with the H on metal were searched, and a hydroxyl beside trapped electrons may lie lower. Further electrons count as the defect's if a metal within 4.2 Å of the H has a good share of them, so their trap may be a new bond beside it. Some starts at −1 moved metals or an O by 1 to 3 Å to make room for one, and how fast such a form arises is unknown. The learned potential followed up only the first round of those starts, and only where that gave a new or lower form. A hop moves an O or H by over 1.5 Å to another site, or changes what an H is bonded to. It keeps any trapped electrons at every minimum and saddle on its way, and in r²SCAN has a barrier back of at least 0.15 eV. Its barrier is r²SCAN's highest saddle over the start, with no zero-point energy or correction for images. Where it has several, those within 0.1 eV of that one were tested too, and some lower ones, as where its prefactor is large. Its rate adds the waiting time over any of them that lengthens the wait by a quarter or more in some method. An untested one may still be the slowest. A rate is along that one way, and counts no time in any minimum but the start. A hop's end may fall further. A single hop may be undone, so these aren't the activation energies of diffusion. Climbing-image nudged elastic bands (NEBs) ran towards the likeliest neighbouring minima. A saddle was sought at each hump, and any that converged was relaxed down both sides, until saddles, or NEBs with no hump, joined the two ends, or a few rounds had run. The lowest hops found are given, with each sort of end in turn. Rates are from harmonic transition-state theory with quantum modes and no thermal expansion, times Skodje and Truhlar's tunnelling factor for a parabolic barrier. A prefactor is one saddle's rate divided by exp(−barrier/kT), so it includes the zero-point energy, which the barrier leaves out. Every method's rate has r²SCAN's prefactor, in which any other mode within 15 cm⁻¹ of zero counts as 15. The modes are the whole cell's, at the lower cutoff. Structures and charges are r²SCAN's. In, Ga and Zn count as bonded to O within 2.65, 2.35 and 2.5 Å, and to H within 2.45, 2.2 and 2.25. A bond to O is broken or made if it passes that by 0.15 Å on both sides. Coordinates are in Å from the O, the vacant site, the H or the middle of two H.", "film's_making": "The film is modelled by 7 cubic, periodic and stoichiometric cells of 180 atoms, with no surface and no hydrogen of their own. A learned potential cooled each from a melt, at 30 K/ps from 1,900 to 700 K, at no pressure. Most compositions were cooled more slowly, but those like this one then tend to crystallise. 5 more of this film's cells were dropped for beginning to crystallise. r²SCAN relaxed the cells to zero pressure, though a cube keeps a shear stress of about 1 GPa, and aged them: it put a vacancy (neutral, and +2) or a proton at each O, or a hydride beside each metal atom, relaxed, undid that and relaxed again, and kept any form that was over 0.04 eV lower with no O–O or metal–metal bond. A wider search can still find lower ones. A sputtered or ALD film isn't made so, and its structure may differ.", "known_errors": "At 34 sites r²SCAN's search was repeated with twice the effort and another seed. Of their 50 lowest barriers, 37 stayed within 0.05 eV. The rest moved by a median of 24%, and three several-fold, mostly as the defect began in another form. At the full cutoff and with opposite finite differences, 12 hops' r²SCAN prefactors moved by 0.08 of a decade (root mean square; 20%), but the harmonic approximation itself wasn't tested. Converged again in cells eight times as large, in r²SCAN at the lower cutoff, 61 barriers moved by 0.10 eV (root mean square; 12% of their mean), and most where the defect rearranges the film widely. Nine more had saddles whose filled level lay over r²SCAN's conduction edge or within 0.3 eV of it, and at least four of those ionised. Even with their electrons kept at the defect, the nine fell by 25% on average (17% in HSE06 at those structures), and two by over 75%. At the same structures, 31 r²SCAN barriers differed in VASP by 0.05 eV (root mean square; 6%). Against the RPA at the same structures, 36 barriers of defects with H were on average 12% lower in r²SCAN, and 7 to 8% in HSE06 and DD-PBE0, while HISS's scattered by 12%. For 24 of bare vacancies, the root mean square difference was 5% in HSE06 and DD-PBE0, 10% in r²SCAN and 14% in HISS.", "lab_check": "We found no measured barrier or rate that is known to be this defect's, so these values are unchecked. Models of films' anneals and transistors' drift that were built on like calculations have missed their tests against measurements.", "cell": {"atoms": "In72 O108", "side_Å": 13.46, "film's_density_g/cm³": 6.77}, "site": "cell 1, site 163 (In4), an O that was chosen at random, apart from its cell's others", "charges": [{"charge": "+1", "start": {"vacant_O_site_in_the_perfect_film": {"its_metals_(and_how_many_O_each_has)": "In at 2.08 Å (6 O), In at 2.09 Å (6 O), In at 2.21 Å (6 O), In at 2.23 Å (5 O)", "Bader_charge_e": -1.29, "electron's_potential_energy_over_the_mean_at_O_eV": 0.07}, "hydrogen_is": "H on metal", "hydrogen": [{"nearest_O_Å": 2.475, "its_metals": "In at 1.94 Å (5 O), In at 2.03 Å (5 O)", "Bader_charge_e": -0.49}]}, "search": "36 relaxations at neighbouring places, 8 NEBs and 8 saddles", "ionising": "It can give electrons to the conduction band, as it becomes a hydroxyl. In r²SCAN the lowest such way found has its top 0.99 eV over the start. That is only an upper bound, and has no rate, since the band lies well over its true edge at this k-point. That way is lower than any hop that was found at this charge, so in r²SCAN it would probably ionise first.", "hops": [{"hop": "H moves among the metals", "saddles_on_the_way": 1, "H_moves_Å": [3.68], "film's_change": {"furthest_move": "O by 1.60 Å", "move_over_0.5_Å": "11 O and 3 In", "bonds_broken": "6 In–O", "bonds_made": "11 In–O"}, "saddle": {"its_unstable_mode_moves_most": "H", "hydrogen": [{"nearest_O_Å": 2.499, "its_metals": "In at 1.86 Å (5 O)", "Bader_charge_e": -0.4}], "atoms_within_3.5_Å_of_the_moving_H_xyz": "H 0.00 0.00 0.00; In -1.74 0.12 -0.64; O -0.56 -0.01 -2.43; In 0.09 -2.22 -1.16; O -1.71 -2.07 -0.04; O -0.06 2.13 1.63; O -0.59 -0.90 2.86; O -2.86 0.27 1.15; O 1.85 2.29 -0.97; In 0.84 1.50 -2.62; O 2.36 -0.38 2.19; In 0.84 0.82 3.08", "imaginary_wavenumber_cm⁻¹": 229}, "end": {"hydrogen_is": "H on metal", "hydrogen": [{"nearest_O_Å": 2.595, "its_metals": "In at 1.80 Å (5 O), In at 2.17 Å (5 O)", "Bader_charge_e": -0.42}]}, "end_over_the_start_eV": {"r²SCAN": 0.61, "HSE06": 0.74, "DD-PBE0": 0.73, "HISS": 0.86, "HSE06, relaxed": 0.75}, "barrier_eV": {"r²SCAN": 1.4, "HSE06": 1.44, "DD-PBE0": 1.43, "HISS": 1.5, "HSE06, relaxed": 1.44}, "barrier's_range_across_methods": {"eV": 0.1, "percent_of_their_mean": 7}, "zero-point_change_eV": -0.04, "rates": {"100 °C": {"prefactor_THz": 360.0, "log10_of_the_rate_per_second": {"r²SCAN": -4.3, "HSE06": -4.9, "DD-PBE0": -4.8, "HISS": -5.7, "HSE06, relaxed": -4.8}, "range_in_decades": 1.4, "H's_rate_over_D's": 1.3}, "250 °C": {"prefactor_THz": 330.0, "log10_of_the_rate_per_second": {"r²SCAN": 1.0, "HSE06": 0.6, "DD-PBE0": 0.7, "HISS": 0.1, "HSE06, relaxed": 0.7}, "range_in_decades": 1.0, "H's_rate_over_D's": 1.3}, "400 °C": {"prefactor_THz": 320.0, "log10_of_the_rate_per_second": {"r²SCAN": 4.0, "HSE06": 3.7, "DD-PBE0": 3.8, "HISS": 3.3, "HSE06, relaxed": 3.7}, "range_in_decades": 0.8, "H's_rate_over_D's": 1.2}}}, {"hop": "H moves among the metals", "saddles_on_the_way": 1, "H_moves_Å": [3.38], "film's_change": {"furthest_move": "O by 0.52 Å", "move_over_0.5_Å": "1 O"}, "saddle": {"its_unstable_mode_moves_most": "H", "hydrogen": [{"nearest_O_Å": 2.138, "its_metals": "In at 1.89 Å (4 O), In at 2.14 Å (5 O), In at 2.42 Å (6 O)", "Bader_charge_e": -0.37}], "atoms_within_3.5_Å_of_the_moving_H_xyz": "H 0.00 0.00 0.00; In 0.23 -0.98 1.60; In -2.10 0.00 -0.38; O -1.21 1.54 0.85; O 1.81 -1.36 0.09; O -1.44 -1.82 0.54; In 0.15 -2.00 -1.34; O 1.42 1.63 -1.10; In 0.25 2.85 0.18; In 2.85 0.46 -0.26; O -1.59 -1.18 -2.25; O -2.46 1.51 -1.89", "imaginary_wavenumber_cm⁻¹": 356}, "end": {"hydrogen_is": "H on metal", "hydrogen": [{"nearest_O_Å": 2.439, "its_metals": "In at 1.92 Å (5 O), In at 1.94 Å (6 O)", "Bader_charge_e": -0.41}]}, "end_over_the_start_eV": {"r²SCAN": 1.19, "HSE06": 1.16, "DD-PBE0": 1.16, "HISS": 1.15}, "barrier_eV": {"r²SCAN": 2.05, "HSE06": 2.01, "DD-PBE0": 2.02, "HISS": 2.13, "HSE06, relaxed": 2.01}, "barrier's_range_across_methods": {"eV": 0.12, "percent_of_their_mean": 6}, "zero-point_change_eV": -0.02, "rates": {"100 °C": {"prefactor_THz": 19.0, "log10_of_the_rate_per_second": {"r²SCAN": -14.4, "HSE06": -13.9, "DD-PBE0": -14.0, "HISS": -15.6, "HSE06, relaxed": -13.9}, "range_in_decades": 1.7, "H's_rate_over_D's": 1.3}, "250 °C": {"prefactor_THz": 18.0, "log10_of_the_rate_per_second": {"r²SCAN": -6.5, "HSE06": -6.1, "DD-PBE0": -6.2, "HISS": -7.3, "HSE06, relaxed": -6.1}, "range_in_decades": 1.2, "H's_rate_over_D's": 1.2}, "400 °C": {"prefactor_THz": 18.0, "log10_of_the_rate_per_second": {"r²SCAN": -2.1, "HSE06": -1.8, "DD-PBE0": -1.8, "HISS": -2.7, "HSE06, relaxed": -1.8}, "range_in_decades": 0.9, "H's_rate_over_D's": 1.2}}, "notes": ["At the end, relaxing in HSE06 led to another structure, with a move of 0.8 Å, so that has no value."]}], "notes": ["The search also has a saddle that r²SCAN converged from a structure to which HSE06 had carried a higher one."]}], "note_on_the_runs": "A run of rough relaxations has up to four, with the time of all and the steps of the longest.", "run_times": ["rough r²SCAN relaxations of a search, in our DFT code, 9 runs (180 atoms): 391 to 731 s each on 8 vCPUs (AMD EPYC).", "rough r²SCAN bands, with their saddles and descents, in our DFT code, 8 runs (180 atoms): 190 to 1,655 s each on 8 vCPUs (AMD EPYC, AMD EPYC 9755).", "r²SCAN saddle search and single point, in our DFT code, 4 runs (180 atoms): 373 to 459 s each on 8 vCPUs (AMD EPYC, AMD EPYC 9755).", "HSE06 saddle search and single point, in our DFT code, 2 runs (180 atoms): 30 to 110 s each on one H200.", "a rough r²SCAN saddle and its descents, in our DFT code (180 atoms): 3,879 s on 4 vCPUs (Intel Xeon).", "single points in HSE06, DD-PBE0, HISS, with the search for lower states, in our DFT code, 2 runs (180 atoms): 39 to 40 s each on one H100.", "HSE06 saddle search and single point, in our DFT code (180 atoms): 30 s on one H100.", "r²SCAN relaxation and single point, in our DFT code, 2 runs (180 atoms): 367 to 406 s each on 8 vCPUs (AMD EPYC, Intel Xeon).", "HSE06 relaxation and single point, in our DFT code (180 atoms): 23 s on one H100.", "the whole cell's rough r²SCAN force constants, by finite differences, in our DFT code, 2 runs (180 atoms): 181 to 230 s each on one H200.", "the whole cell's rough r²SCAN force constants, by finite differences, in our DFT code (180 atoms): 204 s on one H100.", "single points in HSE06, DD-PBE0, HISS, with the search for lower states, in our DFT code, 2 runs (180 atoms): 39 to 47 s each on one H200.", "HSE06 relaxation and single point, in our DFT code (180 atoms): 29 s on one H200."]}